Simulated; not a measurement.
{"material": "P3₁21 Se(10-10) on I4/mmm Dy₂O₂Te(103)", "family": "junctions of semiconductors and insulators", "design": {"substrate": "Dy2O2Te", "film": "Se", "fit": 1}, "method": "One abrupt interface between two stoichiometric slabs in vacuum, at 0 K, with the film strained to the substrate. Indices are on the axes of each space group's standard setting. Each crystal was relaxed beforehand in r²SCAN+rVV10 in VASP. The learned potential PET-MAD ranked its faces and endings, and with D3 chose the arrangement, and but for magnetic metals and some other magnets set the film's thinning and inner displacements and each slab's far face, which DFT holds as they are. r²SCAN+rVV10 in our DFT code (PAW, 480 eV, dipole correction) relaxed up to 6 Å on each side of the interface, and the same atoms of each slab alone, for up to three pairs of endings. The values are those of the pair with the highest work of separation less the cost of its two cuts, which is the potential's less what the bare slabs gain in DFT. Band edges are those of the unstrained bulk crystals in HSE06, plus any spin–orbit shift from r²SCAN in VASP, lined up by the atoms' potentials in each slab's middle, and followed to the interface along any field there.", "check_against_measurements": {"summary": "The valence offsets were compared with published measurements on 103 pairs, whatever face was measured, and the conduction offsets on 40, many of them derived from measured gaps. They were 0.91 and 0.93 eV off (root mean square). Half of the valence offsets were within 0.38 eV, but 19 missed by over 1 eV, and the worst by 3.9 eV. Sorted afterwards, those with a face that is said to be made neutral by a partly filled plane, or with a warning of a field, did no better than predicting no change, and those with a gap of over 6 eV were about 1.2 eV off. The work and the dipole are unchecked. About a fifth of the library was added after this comparison: most of its magnets, ordered alloys and semimetals, every crystal of over 24 atoms, and those with Pr, Nd or a noble gas.", "properties": {"valence offset": {"bar": "missed, with a mean error in a change of 0.92 eV, against a bar of 0.35 and 1.76 for predicting no change", "least_change_taken_as_resolved": "0.95 eV"}, "conduction offset": {"bar": "missed, with a mean error in a change of 0.70 eV, against a bar of 0.35 and 1.42 for predicting no change", "least_change_taken_as_resolved": "0.95 eV"}}}, "known_limit": "Where our DFT code holds a lanthanide's 4f shell in the core, it uses pslibrary's PAW files with an added f projector. That projector was set by agreement with VASP, so a repeat in VASP isn't wholly independent.", "warnings": ["The 4f electrons of Dy are held in the core, as for a trivalent atom, by pslibrary's PAW files with an added f projector that was set by agreement with VASP.", "Nothing tests how far the two crystals would react in time, or whether this interface could be grown. Other faces, endings or oxygen contents can give very different values."], "substrate": {"formula": "Dy2O2Te", "space_group": "I4/mmm", "lattice_lengths_A": [3.899, 3.899, 12.369], "face": "(103)", "cells_in_the_ending": 1, "outer_planes_before_relaxing": "O, Dy₂Te at 0.7 Å, O at 1.4 Å, O at 2.8 Å", "on_the_relaxed_bare_face": "each element's outermost atom lies at a depth of 0.0 Å for O, 0.6 Å for Te and 0.7 Å for Dy", "hse06_gap_eV": 1.67, "r2scan_rvv10_gap_without_spin_orbit_coupling_eV": 1.45, "spin_orbit_coupling_included": true, "bare_ionisation_energy_eV": 4.56, "bare_electron_affinity_eV": 2.89}, "film": {"formula": "Se", "space_group": "P3_121", "lattice_lengths_A": [4.312, 4.312, 5.031], "face": "(10-10)", "cells_in_the_ending": 1, "outer_planes_before_relaxing": "Se, Se at 0.9 Å, Se at 1.7 Å", "note": "The lattice lengths are the unstrained crystal's, and the bare levels the strained film's.", "hse06_gap_eV": 1.57, "r2scan_rvv10_gap_without_spin_orbit_coupling_eV": 1.09, "spin_orbit_coupling_included": true, "bare_ionisation_energy_eV": 5.23, "bare_electron_affinity_eV": 3.66}, "fit": "6 cells of Se(10-10) on 4 of Dy₂O₂Te(103), with [1-210] along [3-1-1], in 132.7 Å² and 268 atoms; the film is strained by +4.0% and −1.9% in the plane and −0.2% along its normal", "values": {"valence_offset_eV": -0.34, "conduction_offset_eV": -0.43, "work_of_separation_J_per_m2": 0.41, "shortest_distance_across_A": 2.64, "interface_dipole_eV": 0.33, "alignment": "staggered (type II), with the lower conduction edge in Se and the higher valence edge in Dy₂O₂Te"}, "standard_errors": {}, "definitions": {"valence_offset_eV": "The film's valence edge less the substrate's.", "conduction_offset_eV": "The film's conduction edge less the substrate's.", "work_of_separation_J_per_m2": "The energy to part the interface into two relaxed slabs, with the film still strained.", "shortest_distance_across_A": "The shortest distance between an atom of the substrate and one of the film.", "interface_dipole_eV": "How far joining raises the film's levels against the substrate's, from where a common vacuum level puts them."}, "search": ["the learned potential PET-MAD, with D3's dispersion, relaxed 32 placings, and has a work of separation of 0.47 J/m² for this one", "Dy₂O₂Te ends, before relaxing and in one cell of its face, in O, Dy₂Te at 0.7 Å, O at 1.4 Å, O at 2.8 Å", "Se ends, before relaxing and in one cell of its face, in Se, Se at 0.9 Å, Se at 1.7 Å", "Se is chiral, and the search may have laid it in either hand", "the potential has no spin, and was given Y in place of Dy"], "other_endings": [], "bonding": "shortest distance across 2.64 Å (Se–O, the film's atom first); contacts within 1.17 times their covalent radii and 0.7 Å of both atoms' shortest: Se–Dy 6.8 per nm² at 3.13–3.62 Å", "structure": {"cell_A": [[1.949, 8.511, 0.0], [-15.594, 0.0, 0.0], [0.0, 0.0, 57.6]], "symbols": "O Dy Te Dy O O Dy Te Dy O O Dy Te Dy O O Dy Te Dy O O Dy Te Dy O O Dy Te Dy O O Dy Te Dy O O Dy Te Dy O O Dy Te Dy O O Dy Te Dy O O Dy Te Dy O O Dy Te Dy O O Dy Te Dy O O Dy Te Dy O O Dy Te Dy O O Dy Te Dy O O Dy Te Dy O O Dy Te Dy O O Dy Te Dy O O Dy Te Dy O O Dy Te Dy O O Dy Te Dy O O Dy Te Dy O O Dy Te Dy O O Dy Te Dy O O Dy Te Dy O O Dy Te Dy O O Dy Te Dy O O Dy Te Dy O O Dy Te Dy O O Dy Te Dy O O Dy Te Dy O Se Se Se Se Se Se Se Se Se Se Se Se Se Se Se Se Se Se Se Se Se Se Se Se Se Se Se Se Se Se Se Se Se Se Se Se Se Se Se Se Se Se Se Se Se Se Se Se Se Se Se Se Se Se Se Se Se Se Se Se Se Se Se Se Se Se Se Se Se Se Se Se Se Se Se Se Se Se Se Se Se Se Se Se Se Se Se Se Se Se Se Se Se Se Se Se Se Se Se Se Se Se Se Se Se Se Se Se", "substrate_atoms": 160, "positions_from_the_learned_potential_A": [[-9.74, 6.58, 6.82], [-9.75, 4.47, 7.6], [-11.7, 1.75, 7.48], [-11.7, 7.36, 7.53], [-11.7, 5.29, 8.26], [-9.75, 4.0, 9.72], [-9.75, 1.83, 10.28], [-9.74, 7.58, 10.32], [-11.7, 4.77, 10.46], [-11.7, 2.64, 11.07], [-9.75, 1.29, 12.47], [-11.7, 7.68, 13.14], [-9.75, 4.88, 13.18], [-11.7, 2.08, 13.22], [-9.75, 8.47, 13.89], [-11.7, 7.13, 15.31], [-11.7, 5.0, 15.98], [-9.75, 2.2, 16.01], [-9.75, 7.92, 16.05], [-9.75, 5.79, 16.72], [-11.7, 4.45, 18.14], [-11.7, 2.32, 18.81], [-11.7, 8.04, 18.85], [-9.75, 5.24, 18.88], [-9.75, 3.11, 19.55], [-11.7, 1.77, 20.97], [-9.75, 8.15, 21.64], [-11.7, 5.36, 21.68], [-9.75, 2.56, 21.72], [-9.75, 0.43, 22.39], [-9.76, 7.6, 23.79], [-9.75, 5.48, 24.47], [-11.69, 2.7, 24.54], [-11.7, 8.41, 24.58], [-11.7, 6.27, 25.23], [-9.73, 4.97, 26.66], [-9.72, 2.87, 27.35], [-9.75, 8.49, 27.37], [-11.67, 5.78, 27.39], [-11.64, 3.64, 27.99], [-5.85, 6.58, 6.82], [-5.85, 4.47, 7.6], [-7.8, 1.75, 7.48], [-7.8, 7.36, 7.53], [-7.8, 5.29, 8.26], [-5.85, 4.0, 9.72], [-5.85, 1.83, 10.28], [-5.85, 7.58, 10.32], [-7.8, 4.77, 10.46], [-7.8, 2.64, 11.07], [-5.85, 1.29, 12.47], [-7.8, 7.68, 13.14], [-5.85, 4.88, 13.18], [-7.8, 2.08, 13.22], [-5.85, 8.47, 13.89], [-7.8, 7.13, 15.31], [-7.8, 5.0, 15.98], [-5.85, 2.2, 16.01], [-5.85, 7.92, 16.05], [-5.85, 5.79, 16.72], [-7.8, 4.45, 18.14], [-7.8, 2.32, 18.81], [-7.8, 8.04, 18.85], [-5.85, 5.24, 18.88], [-5.85, 3.11, 19.55], [-7.8, 1.77, 20.97], [-5.85, 8.15, 21.64], [-7.8, 5.36, 21.68], [-5.85, 2.56, 21.72], [-5.85, 0.43, 22.39], [-5.85, 7.58, 23.78], [-5.85, 5.45, 24.44], [-7.8, 2.69, 24.5], [-7.8, 8.39, 24.56], [-7.79, 6.25, 25.18], [-5.83, 4.95, 26.62], [-5.83, 2.82, 27.34], [-7.8, 0.07, 27.21], [-7.77, 5.77, 27.33], [-7.75, 3.66, 27.91], [-1.95, 6.58, 6.82], [-1.95, 4.47, 7.6], [-3.91, 1.75, 7.48], [-3.9, 7.36, 7.53], [-3.9, 5.29, 8.26], [-1.95, 4.0, 9.72], [-1.95, 1.83, 10.28], [-1.95, 7.58, 10.32], [-3.9, 4.77, 10.46], [-3.9, 2.64, 11.07], [-1.95, 1.29, 12.47], [-3.9, 7.68, 13.14], [-1.95, 4.88, 13.18], [-3.9, 2.08, 13.22], [-1.95, 8.47, 13.89], [-3.9, 7.13, 15.31], [-3.9, 5.0, 15.98], [-1.95, 2.2, 16.01], [-1.95, 7.92, 16.05], [-1.95, 5.79, 16.72], [-3.9, 4.45, 18.14], [-3.9, 2.32, 18.81], [-3.9, 8.04, 18.85], [-1.95, 5.24, 18.88], [-1.95, 3.11, 19.55], [-3.9, 1.77, 20.97], [-1.95, 8.15, 21.64], [-3.9, 5.36, 21.68], [-1.95, 2.56, 21.72], [-1.95, 0.43, 22.39], [-1.94, 7.57, 23.77], [-1.95, 5.46, 24.44], [-3.89, 2.66, 24.51], [-3.89, 8.36, 24.56], [-3.91, 6.22, 25.18], [-1.96, 4.94, 26.61], [-1.93, 2.87, 27.34], [-2.04, 8.41, 27.25], [-3.91, 5.7, 27.36], [-3.9, 3.56, 27.97], [-13.64, 6.58, 6.82], [-13.65, 4.47, 7.6], [-0.01, 1.75, 7.48], [-0.0, 7.36, 7.53], [-0.0, 5.29, 8.26], [-13.64, 4.0, 9.72], [-13.65, 1.83, 10.28], [-13.64, 7.58, 10.32], [-0.0, 4.77, 10.46], [-0.0, 2.64, 11.07], [-13.64, 1.29, 12.47], [0.0, 7.68, 13.14], [-13.64, 4.88, 13.18], [-0.0, 2.08, 13.22], [-13.64, 8.47, 13.89], [0.0, 7.13, 15.31], [0.0, 5.0, 15.98], [-13.64, 2.2, 16.01], [-13.64, 7.92, 16.05], [-13.64, 5.79, 16.72], [0.0, 4.45, 18.14], [0.0, 2.32, 18.81], [-0.0, 8.04, 18.85], [-13.64, 5.24, 18.88], [-13.64, 3.11, 19.55], [0.0, 1.77, 20.97], [-13.64, 8.15, 21.64], [-0.0, 5.36, 21.68], [-13.64, 2.56, 21.72], [-13.64, 0.43, 22.39], [-13.64, 7.59, 23.8], [-13.64, 5.47, 24.49], [0.02, 2.7, 24.52], [-0.01, 8.39, 24.57], [0.0, 6.24, 25.2], [-13.64, 5.01, 26.72], [-13.67, 2.92, 27.45], [-0.09, 0.12, 27.3], [-0.05, 5.8, 27.35], [-0.03, 3.7, 28.03], [-9.83, 1.31, 50.78], [-11.87, 0.39, 50.04], [-13.12, 2.18, 49.1], [-8.48, 7.52, 46.96], [-11.46, 2.31, 46.1], [-11.75, 8.42, 45.28], [-9.95, 1.12, 43.25], [-11.94, 0.18, 42.37], [-13.21, 2.04, 41.56], [-8.49, 7.5, 39.53], [-11.46, 2.31, 38.64], [-11.75, 8.42, 37.83], [-9.95, 1.12, 35.8], [-11.96, 0.12, 34.97], [-13.23, 1.93, 34.13], [-8.56, 7.25, 31.85], [-11.61, 1.89, 31.08], [-11.85, 7.89, 30.0], [-14.71, 2.73, 50.78], [-1.14, 1.8, 50.04], [-2.39, 3.6, 49.1], [-15.3, 0.42, 46.96], [-0.74, 3.73, 46.1], [-2.98, 1.33, 45.28], [-14.82, 2.53, 43.25], [-1.22, 1.6, 42.37], [-2.49, 3.46, 41.56], [-15.31, 0.41, 39.53], [-0.74, 3.73, 38.64], [-2.98, 1.33, 37.83], [-14.82, 2.53, 35.8], [-1.23, 1.59, 34.89], [-2.52, 3.42, 34.11], [-15.34, 0.1, 31.79], [-0.78, 3.4, 31.27], [-3.01, 1.4, 30.26], [-3.98, 4.15, 50.78], [-6.02, 3.22, 50.04], [-7.27, 5.02, 49.1], [-4.58, 1.84, 46.96], [-5.61, 5.15, 46.1], [-7.85, 2.75, 45.28], [-4.1, 3.95, 43.25], [-6.1, 3.02, 42.37], [-7.37, 4.87, 41.56], [-4.59, 1.82, 39.53], [-5.61, 5.15, 38.64], [-7.85, 2.75, 37.83], [-4.1, 3.95, 35.8], [-6.11, 2.96, 34.93], [-7.42, 4.73, 34.09], [-4.65, 2.21, 31.76], [-5.5, 5.5, 30.39], [-8.29, 3.14, 30.44], [-8.86, 5.56, 50.78], [-10.89, 4.64, 50.04], [-12.14, 6.44, 49.1], [-9.45, 3.26, 46.96], [-10.48, 6.57, 46.1], [-12.73, 4.17, 45.28], [-8.98, 5.37, 43.25], [-10.97, 4.44, 42.37], [-12.24, 6.29, 41.56], [-9.46, 3.24, 39.53], [-10.48, 6.57, 38.64], [-12.73, 4.17, 37.83], [-8.98, 5.37, 35.8], [-11.01, 4.41, 35.05], [-12.25, 6.2, 34.14], [-9.77, 2.81, 32.24], [-10.47, 6.2, 30.99], [-12.88, 3.82, 30.4], [-13.73, 6.98, 50.78], [-0.17, 6.06, 50.04], [-1.42, 7.86, 49.1], [-14.33, 4.68, 46.96], [0.24, 7.98, 46.1], [-2.01, 5.58, 45.28], [-13.85, 6.79, 43.25], [-0.25, 5.86, 42.37], [-1.52, 7.71, 41.56], [-14.34, 4.66, 39.53], [0.24, 7.98, 38.64], [-2.01, 5.58, 37.83], [-13.85, 6.79, 35.8], [-0.27, 5.86, 34.91], [-1.55, 7.69, 34.11], [-14.41, 4.41, 32.11], [0.09, 7.96, 31.06], [-1.8, 5.25, 30.13], [-3.01, 8.4, 50.78], [-5.04, 7.48, 50.04], [-8.24, 0.76, 49.1], [-3.6, 6.1, 46.96], [-6.58, 0.89, 46.1], [-6.88, 7.0, 45.28], [-3.13, 8.21, 43.25], [-5.12, 7.28, 42.37], [-8.34, 0.62, 41.56], [-3.62, 6.08, 39.53], [-6.58, 0.89, 38.64], [-6.88, 7.0, 37.83], [-3.13, 8.21, 35.8], [-5.11, 7.18, 34.93], [-8.36, 0.46, 34.12], [-3.46, 6.33, 31.41], [-6.53, 1.52, 30.33], [-7.0, 7.29, 29.96]], "relaxed_positions_A": [[-9.74, 6.58, 6.82], [-9.75, 4.47, 7.6], [-11.7, 1.75, 7.48], [-11.7, 7.36, 7.53], [-11.7, 5.29, 8.26], [-9.75, 4.0, 9.72], [-9.75, 1.83, 10.28], [-9.74, 7.58, 10.32], [-11.7, 4.77, 10.46], [-11.7, 2.64, 11.07], [-9.75, 1.29, 12.47], [-11.7, 7.68, 13.14], [-9.75, 4.88, 13.18], [-11.7, 2.08, 13.22], [-9.75, 8.47, 13.89], [-11.7, 7.13, 15.31], [-11.7, 5.0, 15.98], [-9.75, 2.2, 16.01], [-9.75, 7.92, 16.05], [-9.75, 5.79, 16.72], [-11.7, 4.45, 18.14], [-11.7, 2.32, 18.81], [-11.7, 8.04, 18.85], [-9.75, 5.24, 18.88], [-9.75, 3.11, 19.55], [-11.7, 1.77, 20.97], [-9.75, 8.15, 21.64], [-11.7, 5.36, 21.68], [-9.75, 2.56, 21.72], [-9.75, 0.43, 22.39], [-9.75, 7.61, 23.81], [-9.74, 5.49, 24.46], [-11.65, 2.64, 24.62], [-11.71, 8.42, 24.58], [-11.69, 6.27, 25.21], [-9.73, 4.99, 26.65], [-9.72, 2.9, 27.34], [-9.76, 8.45, 27.52], [-11.67, 5.78, 27.36], [-11.64, 3.65, 28.0], [-5.85, 6.58, 6.82], [-5.85, 4.47, 7.6], [-7.8, 1.75, 7.48], [-7.8, 7.36, 7.53], [-7.8, 5.29, 8.26], [-5.85, 4.0, 9.72], [-5.85, 1.83, 10.28], [-5.85, 7.58, 10.32], [-7.8, 4.77, 10.46], [-7.8, 2.64, 11.07], [-5.85, 1.29, 12.47], [-7.8, 7.68, 13.14], [-5.85, 4.88, 13.18], [-7.8, 2.08, 13.22], [-5.85, 8.47, 13.89], [-7.8, 7.13, 15.31], [-7.8, 5.0, 15.98], [-5.85, 2.2, 16.01], [-5.85, 7.92, 16.05], [-5.85, 5.79, 16.72], [-7.8, 4.45, 18.14], [-7.8, 2.32, 18.81], [-7.8, 8.04, 18.85], [-5.85, 5.24, 18.88], [-5.85, 3.11, 19.55], [-7.8, 1.77, 20.97], [-5.85, 8.15, 21.64], [-7.8, 5.36, 21.68], [-5.85, 2.56, 21.72], [-5.85, 0.43, 22.39], [-5.84, 7.59, 23.78], [-5.84, 5.47, 24.44], [-7.76, 2.7, 24.51], [-7.78, 8.39, 24.54], [-7.79, 6.26, 25.18], [-5.83, 4.95, 26.62], [-5.83, 2.83, 27.33], [-7.85, 0.09, 27.23], [-7.76, 5.78, 27.33], [-7.75, 3.68, 27.96], [-1.95, 6.58, 6.82], [-1.95, 4.47, 7.6], [-3.91, 1.75, 7.48], [-3.9, 7.36, 7.53], [-3.9, 5.29, 8.26], [-1.95, 4.0, 9.72], [-1.95, 1.83, 10.28], [-1.95, 7.58, 10.32], [-3.9, 4.77, 10.46], [-3.9, 2.64, 11.07], [-1.95, 1.29, 12.47], [-3.9, 7.68, 13.14], [-1.95, 4.88, 13.18], [-3.9, 2.08, 13.22], [-1.95, 8.47, 13.89], [-3.9, 7.13, 15.31], [-3.9, 5.0, 15.98], [-1.95, 2.2, 16.01], [-1.95, 7.92, 16.05], [-1.95, 5.79, 16.72], [-3.9, 4.45, 18.14], [-3.9, 2.32, 18.81], [-3.9, 8.04, 18.85], [-1.95, 5.24, 18.88], [-1.95, 3.11, 19.55], [-3.9, 1.77, 20.97], [-1.95, 8.15, 21.64], [-3.9, 5.36, 21.68], [-1.95, 2.56, 21.72], [-1.95, 0.43, 22.39], [-1.95, 7.58, 23.78], [-1.95, 5.46, 24.43], [-3.86, 2.65, 24.54], [-3.88, 8.37, 24.56], [-3.9, 6.23, 25.18], [-1.95, 4.93, 26.6], [-1.93, 2.87, 27.34], [-2.03, 8.39, 27.29], [-3.89, 5.69, 27.36], [-3.9, 3.55, 27.98], [-13.64, 6.58, 6.82], [-13.65, 4.47, 7.6], [-0.01, 1.75, 7.48], [-0.0, 7.36, 7.53], [-0.0, 5.29, 8.26], [-13.64, 4.0, 9.72], [-13.65, 1.83, 10.28], [-13.64, 7.58, 10.32], [-0.0, 4.77, 10.46], [0.0, 2.64, 11.07], [-13.64, 1.29, 12.47], [0.0, 7.68, 13.14], [-13.64, 4.88, 13.18], [0.0, 2.08, 13.22], [-13.64, 8.47, 13.89], [0.0, 7.13, 15.31], [0.0, 5.0, 15.98], [-13.64, 2.2, 16.01], [-13.64, 7.92, 16.05], [-13.64, 5.79, 16.72], [0.0, 4.45, 18.14], [0.0, 2.32, 18.81], [0.0, 8.04, 18.85], [-13.64, 5.24, 18.88], [-13.64, 3.11, 19.55], [0.0, 1.77, 20.97], [-13.64, 8.15, 21.64], [0.0, 5.36, 21.68], [-13.64, 2.56, 21.72], [-13.64, 0.43, 22.39], [-13.64, 7.6, 23.8], [-13.64, 5.49, 24.47], [0.06, 2.73, 24.5], [-0.01, 8.4, 24.56], [0.0, 6.25, 25.19], [-13.64, 5.02, 26.7], [-13.67, 2.94, 27.42], [-0.06, 0.14, 27.3], [-0.04, 5.8, 27.33], [-0.02, 3.71, 28.03], [-9.88, 1.35, 50.66], [-11.91, 0.43, 49.91], [-13.16, 2.22, 48.97], [-8.52, 7.56, 46.83], [-11.5, 2.35, 45.97], [-11.8, 8.46, 45.16], [-10.0, 1.16, 43.13], [-11.99, 0.22, 42.24], [-13.26, 2.08, 41.43], [-8.54, 7.54, 39.4], [-11.5, 2.35, 38.52], [-11.8, 8.46, 37.7], [-10.0, 1.16, 35.68], [-12.0, 0.14, 34.88], [-13.27, 1.96, 34.0], [-8.55, 7.31, 31.85], [-11.63, 1.84, 31.12], [-11.71, 7.83, 29.75], [-14.75, 2.77, 50.66], [-1.19, 1.84, 49.91], [-2.44, 3.64, 48.97], [-15.35, 0.46, 46.83], [-0.78, 3.77, 45.97], [-3.03, 1.37, 45.16], [-14.87, 2.57, 43.13], [-1.27, 1.64, 42.24], [-2.54, 3.5, 41.43], [-15.36, 0.45, 39.4], [-0.78, 3.77, 38.52], [-3.03, 1.37, 37.7], [-14.87, 2.57, 35.68], [-1.28, 1.61, 34.8], [-2.56, 3.46, 33.98], [-15.38, 0.06, 31.69], [-0.8, 3.28, 31.23], [-3.13, 1.33, 30.26], [-4.03, 4.19, 50.66], [-6.06, 3.26, 49.91], [-7.31, 5.06, 48.97], [-4.63, 1.88, 46.83], [-5.66, 5.19, 45.97], [-7.9, 2.79, 45.16], [-4.15, 3.99, 43.13], [-6.14, 3.06, 42.24], [-7.41, 4.91, 41.43], [-4.64, 1.86, 39.4], [-5.66, 5.19, 38.52], [-7.9, 2.79, 37.7], [-4.15, 3.99, 35.68], [-6.17, 2.99, 34.85], [-7.46, 4.78, 33.96], [-4.66, 2.22, 31.85], [-5.5, 5.41, 30.37], [-8.27, 3.1, 30.48], [-8.9, 5.6, 50.66], [-10.94, 4.68, 49.91], [-12.19, 6.48, 48.97], [-9.5, 3.3, 46.83], [-10.53, 6.61, 45.97], [-12.77, 4.21, 45.16], [-9.02, 5.41, 43.13], [-11.02, 4.48, 42.24], [-12.29, 6.33, 41.43], [-9.51, 3.28, 39.4], [-10.53, 6.61, 38.52], [-12.77, 4.21, 37.7], [-9.02, 5.41, 35.68], [-11.07, 4.47, 34.93], [-12.3, 6.28, 33.98], [-9.82, 2.82, 32.26], [-10.41, 6.18, 30.99], [-12.88, 3.78, 30.38], [-13.78, 7.02, 50.66], [-0.22, 6.1, 49.91], [-1.47, 7.9, 48.97], [-14.37, 4.72, 46.83], [0.19, 8.02, 45.97], [-2.05, 5.62, 45.16], [-13.9, 6.83, 43.13], [-0.3, 5.9, 42.24], [-1.57, 7.75, 41.43], [-14.38, 4.7, 39.4], [0.19, 8.02, 38.52], [-2.05, 5.62, 37.7], [-13.9, 6.83, 35.68], [-0.32, 5.9, 34.8], [-1.59, 7.74, 33.97], [-14.45, 4.33, 32.08], [0.02, 7.94, 31.1], [-1.79, 5.2, 30.11], [-3.06, 8.44, 50.66], [-5.09, 7.52, 49.91], [-8.29, 0.8, 48.97], [-3.65, 6.14, 46.83], [-6.63, 0.93, 45.97], [-6.93, 7.04, 45.16], [-3.18, 8.25, 43.13], [-5.17, 7.32, 42.24], [-8.39, 0.66, 41.43], [-3.66, 6.12, 39.4], [-6.63, 0.93, 38.52], [-6.93, 7.04, 37.7], [-3.18, 8.25, 35.68], [-5.17, 7.22, 34.83], [-8.39, 0.52, 33.99], [-3.46, 6.19, 31.44], [-6.56, 1.47, 30.42], [-6.93, 7.28, 29.95]], "largest_force_eV_per_A": 0.032}, "run_times": ["structure search with the learned potential PET-MAD and D3 (268 atoms): 601 s on 16 vCPUs (AMD EPYC).", "r²SCAN+rVV10 potentials and edges of a bulk crystal in our DFT code, 2 runs (3 to 5 atoms): 14 to 16 s each on 16 vCPUs (AMD EPYC, Intel Xeon).", "HSE06 band edges of a bulk crystal in our DFT code (5 atoms): 61 s on 16 vCPUs (AMD EPYC).", "HSE06 band edges of a bulk crystal in our DFT code (3 atoms): 12 s on 16 vCPUs (AMD EPYC).", "r²SCAN+rVV10 relaxation of a slab in our DFT code, 3 runs (108 to 268 atoms): 165 to 4,537 s each on 16 vCPUs (Intel Xeon).", "r²SCAN+rVV10 single point of a slab in our DFT code (268 atoms): 954 s on 60 vCPUs (Intel Xeon).", "r²SCAN+rVV10 single point of a slab in our DFT code, 2 runs (108 to 160 atoms): 98 to 315 s each on 16 vCPUs (Intel Xeon)."]}